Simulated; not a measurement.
{"material": "I4/m Ti₅Se₄(100) on Pna2₁ MgSiN₂(010)", "family": "metals on semiconductors and insulators", "design": {"substrate": "MgSiN2", "film": "Ti5Se4", "fit": 1}, "method": "One abrupt interface between two stoichiometric slabs in vacuum, at 0 K, with the film strained to the substrate. Indices are on the axes of each space group's standard setting. Each crystal was relaxed beforehand in r²SCAN+rVV10 in VASP. The learned potential PET-MAD ranked its faces and endings, and with D3 chose the arrangement, and but for magnetic metals and some other magnets set the film's thinning and inner displacements and each slab's far face, which DFT holds as they are. r²SCAN+rVV10 in our DFT code (PAW, 480 eV, dipole correction) relaxed up to 6 Å on each side of the interface, and the same atoms of each slab alone, for up to three pairs of endings. The values are those of the pair with the highest work of separation less the cost of its two cuts, which is the potential's less what the bare slabs gain in DFT. Band edges are those of the unstrained bulk crystals in HSE06, plus any spin–orbit shift from r²SCAN in VASP, lined up by the atoms' potentials in each slab's middle, and followed to the interface along any field there.", "check_against_measurements": {"summary": "The barriers were compared with published measurements on 249 pairs, whatever face was measured and with a pair's two barriers related by its measured gap, and were 0.45 eV off for electrons and 0.53 for holes (root mean square), with the largest misses on wide gaps. Their differences between two substrates under one metal beat predicting none, though for electrons only narrowly without the gaps of over 5 eV, but those between two metals on one substrate didn't: they were 0.44 eV off against 0.38, though 70% of those measured at 0.2 eV or more had the right sign. The works were compared with those of 62 pairs, mostly from liquid drops on ceramics or glass and then raised by 28% (the median by which the solid metals' calculated surface energies exceed their liquids' measured surface tensions), and were 0.76 J/m² too high on average, most of all on nitrides, SiC and diamond, and their differences were worse than predicting none (1.04 against 0.54 J/m²). The dipole is unchecked. Where two metals' barriers were calculated to differ by 0.65 eV or more, the measured difference was typically a third of that, so a ranking of metals is the calculation's, and may not hold in real contacts. The 25 electron barriers that were calculated at 0.6 eV or less, with 1.5 eV or more for holes, were 0.5 eV too low on average. About a fifth of the library was added after this comparison: most of its magnets, ordered alloys and semimetals, every crystal of over 24 atoms, and those with Pr, Nd or a noble gas. Eleven electron barriers with those metals, seven of them Cr's, were then 0.77 eV off, or 0.43 without Cr on BN, which was 2.2 eV too low. Three more were stopped unfinished.", "properties": {"electron barrier": {"bar": "missed, with an error in a change of substrate of 0.63 eV, against a bar of 0.40 and 1.31 for predicting no change", "least_change_taken_as_resolved": "0.65 eV"}, "hole barrier": {"bar": "missed, with an error in a change of substrate of 0.80 eV, against a bar of 0.40 and 1.71 for predicting no change", "least_change_taken_as_resolved": "0.8 eV"}}, "failed": {"a barrier's change between two metals on one substrate": "an error of 0.44 eV, against a bar of 0.40 and 0.38 for predicting no change", "work of separation": "an error in a change of 1.04 J/m², against a bar of 0.45 and 0.54 for predicting no change"}}, "known_limit": "Against measurements of liquid metals on crystals with a gap, this method's works of separation did worse than predicting no change. They are those of ideal, clean faces, and can be many times the measured ones, above all on diamond, SiC and nitrides.", "warnings": ["Nothing tests how far the two crystals would react in time, or whether this interface could be grown. Other faces, endings or oxygen contents can give very different values."], "substrate": {"formula": "MgSiN2", "space_group": "Pna2_1", "lattice_lengths_A": [5.261, 6.445, 4.974], "face": "(010)", "cells_in_the_ending": 1, "outer_planes_before_relaxing": "MgSiN, N at 0.4 Å, MgSiN at 1.7 Å, N at 2.0 Å", "on_the_relaxed_bare_face": "each element's outermost atom lies at a depth of 0.0 Å for N, 0.2 Å for Mg and 0.5 Å for Si", "hse06_gap_eV": 5.59, "r2scan_rvv10_gap_without_spin_orbit_coupling_eV": 4.77, "spin_orbit_coupling_included": false, "bare_ionisation_energy_eV": 6.52, "bare_electron_affinity_eV": 0.94}, "film": {"formula": "Ti5Se4", "space_group": "I4/m", "lattice_lengths_A": [9.658, 9.658, 3.485], "face": "(100)", "cells_in_the_ending": 1, "outer_planes_before_relaxing": "Se, Ti at 0.8 Å, Ti at 1.4 Å, Se at 2.1 Å", "on_the_relaxed_bare_face": "each element's outermost atom lies at a depth of 0.0 Å for Se and 0.9 Å for Ti", "note": "The lattice lengths are the unstrained crystal's, and the bare levels the strained film's.", "bare_work_function_eV": 3.51}, "fit": "3 cells of Ti₅Se₄(100) on 4 of MgSiN₂(010), with [010] along [001], in 104.7 Å² and 273 atoms; the film is strained by +3.0% and +0.7% in the plane and −1.8% along its normal", "values": {"electron_barrier_eV": 2.7, "hole_barrier_eV": 2.88, "work_of_separation_J_per_m2": 0.66, "shortest_distance_across_A": 1.94, "interface_dipole_eV": -0.14}, "standard_errors": {}, "definitions": {"electron_barrier_eV": "The substrate's conduction edge less the Fermi level.", "hole_barrier_eV": "The Fermi level less the substrate's valence edge.", "work_of_separation_J_per_m2": "The energy to part the interface into two relaxed slabs, with the film still strained.", "shortest_distance_across_A": "The shortest distance between an atom of the substrate and one of the film.", "interface_dipole_eV": "How far joining raises the film's levels against the substrate's, from where a common vacuum level puts them."}, "search": ["the learned potential PET-MAD, with D3's dispersion, relaxed 32 placings of 2 pairs of endings, and has a work of separation of 0.64 J/m² for this one", "MgSiN₂ ends, before relaxing and in one cell of its face, in MgSiN, N at 0.4 Å, MgSiN at 1.7 Å, N at 2.0 Å", "Ti₅Se₄ ends, before relaxing and in one cell of its face, in Se, Ti at 0.8 Å, Ti at 1.4 Å, Se at 2.1 Å"], "other_endings": ["in the same DFT with MgSiN₂ ending in another arrangement of the same planes, which ranks 0.26 J/m² behind: electron barrier 2.38 eV, hole barrier 3.20 eV, dipole +0.21 eV and work of separation 0.58 J/m², with a bare ionisation energy of 6.50 eV for MgSiN₂ and Ti–N nearest across (its joined cell's furthest atom, of Ti, moved 0.54 Å)"], "bonding": "shortest distance across 1.94 Å (Ti–N, the film's atom first); contacts within 1.17 times their covalent radii and 0.7 Å of both atoms' shortest: Ti–N 1.9 per nm² at 1.94–2.03 Å, Se–Mg 1.9 per nm² at 2.56–2.67 Å, Ti–Si 1.0 per nm² at 2.69 Å", "structure": {"cell_A": [[9.948, 0.0, 0.0], [0.0, 10.522, 0.0], [0.0, 0.0, 48.0]], "symbols": "N Si Mg N N Mg Si N N Si Mg N N Mg Si N N Si Mg N N Mg Si N N Si Mg N N Mg Si N N Si Mg N N Mg Si N N Si Mg N N Mg Si N N Si Mg N N Mg Si N N Si Mg N N Mg Si N N Si Mg N N Mg Si N N Si Mg N N Mg Si N N Si Mg N N Mg Si N N Si Mg N N Mg Si N N Si Mg N N Mg Si N N Si Mg N N Mg Si N N Si Mg N N Mg Si N N Si Mg N N Mg Si N N Si Mg N N Mg Si N N Si Mg N N Mg Si N N Si Mg N N Mg Si N N Si Mg N N Mg Si N N Si Mg N N Mg Si N N Si Mg N N Mg Si N N Si Mg N N Mg Si N N Si Mg N N Mg Si N Se Ti Ti Se Ti Se Ti Ti Se Se Ti Ti Se Ti Se Ti Ti Se Se Ti Ti Se Ti Se Ti Ti Se Se Ti Ti Se Ti Se Ti Ti Se Se Ti Ti Se Ti Se Ti Ti Se Se Ti Ti Se Ti Se Ti Ti Se Se Ti Ti Se Ti Se Ti Ti Se Se Ti Ti Se Ti Se Ti Ti Se Se Ti Ti Se Ti Se Ti Ti Se", "substrate_atoms": 192, "positions_from_the_learned_potential_A": [[2.89, 2.1, 6.71], [2.35, 0.65, 7.2], [4.92, 2.17, 6.86], [0.72, 0.27, 7.1], [3.2, 4.99, 8.33], [2.48, 3.12, 8.44], [4.93, 4.89, 8.5], [0.38, 3.2, 8.68], [0.38, 0.57, 9.92], [4.91, 2.27, 10.1], [2.49, 0.45, 10.16], [3.18, 2.39, 10.29], [0.7, 2.89, 11.53], [4.97, 4.82, 11.7], [2.42, 3.0, 11.72], [2.87, 4.69, 11.91], [2.87, 2.06, 13.13], [2.42, 0.37, 13.33], [4.97, 2.19, 13.34], [0.69, 0.26, 13.52], [3.18, 5.0, 14.75], [2.48, 3.07, 14.93], [4.91, 4.89, 14.94], [0.38, 3.2, 15.14], [0.38, 0.57, 16.36], [4.91, 2.26, 16.55], [2.48, 0.44, 16.57], [3.18, 2.37, 16.74], [0.69, 2.89, 17.97], [4.97, 4.82, 18.15], [2.42, 3.0, 18.17], [2.87, 4.69, 18.36], [2.87, 2.06, 19.58], [2.42, 0.37, 19.77], [4.97, 2.17, 19.78], [0.7, 0.28, 19.95], [3.16, 5.01, 21.23], [2.45, 3.07, 21.31], [4.88, 4.88, 21.42], [0.35, 3.23, 21.45], [0.42, 0.62, 22.8], [4.93, 2.2, 22.98], [2.52, 0.36, 23.12], [3.2, 2.32, 23.14], [0.76, 3.16, 24.13], [5.2, 4.74, 24.76], [2.39, 3.2, 24.3], [3.15, 4.39, 25.19], [2.89, 7.36, 6.71], [2.35, 5.91, 7.2], [4.92, 7.43, 6.86], [0.72, 5.53, 7.1], [3.2, 10.25, 8.33], [2.48, 8.38, 8.44], [4.93, 10.15, 8.5], [0.38, 8.46, 8.68], [0.38, 5.84, 9.92], [4.91, 7.53, 10.1], [2.49, 5.71, 10.16], [3.18, 7.65, 10.29], [0.7, 8.15, 11.53], [4.97, 10.08, 11.7], [2.42, 8.26, 11.72], [2.87, 9.95, 11.91], [2.87, 7.32, 13.13], [2.42, 5.63, 13.33], [4.97, 7.45, 13.34], [0.69, 5.52, 13.52], [3.18, 10.26, 14.75], [2.48, 8.33, 14.93], [4.91, 10.15, 14.94], [0.38, 8.46, 15.14], [0.38, 5.83, 16.36], [4.91, 7.52, 16.55], [2.48, 5.7, 16.57], [3.18, 7.63, 16.74], [0.69, 8.15, 17.97], [4.97, 10.08, 18.15], [2.42, 8.26, 18.17], [2.87, 9.95, 18.36], [2.87, 7.32, 19.58], [2.42, 5.64, 19.77], [4.97, 7.44, 19.79], [0.69, 5.55, 19.95], [3.17, 10.24, 21.21], [2.47, 8.32, 21.39], [4.89, 10.11, 21.39], [0.36, 8.49, 21.49], [0.43, 5.89, 22.81], [4.91, 7.51, 23.05], [2.54, 5.77, 23.11], [3.21, 7.69, 23.28], [0.8, 8.42, 24.2], [5.19, 10.11, 24.71], [2.44, 8.37, 24.7], [3.06, 10.05, 25.08], [7.87, 2.1, 6.71], [7.32, 0.65, 7.2], [9.89, 2.17, 6.86], [5.7, 0.27, 7.1], [8.18, 4.99, 8.33], [7.45, 3.12, 8.44], [9.91, 4.89, 8.5], [5.35, 3.2, 8.68], [5.36, 0.57, 9.92], [9.88, 2.27, 10.1], [7.47, 0.45, 10.16], [8.15, 2.39, 10.29], [5.67, 2.89, 11.53], [9.95, 4.82, 11.7], [7.4, 3.0, 11.72], [7.84, 4.69, 11.91], [7.84, 2.06, 13.13], [7.4, 0.37, 13.33], [9.95, 2.19, 13.34], [5.67, 0.26, 13.52], [8.15, 5.0, 14.75], [7.46, 3.07, 14.93], [9.88, 4.89, 14.94], [5.36, 3.2, 15.14], [5.36, 0.57, 16.36], [9.88, 2.26, 16.55], [7.46, 0.44, 16.57], [8.15, 2.37, 16.74], [5.67, 2.89, 17.97], [9.95, 4.82, 18.15], [7.4, 3.0, 18.17], [7.84, 4.69, 18.36], [7.84, 2.06, 19.58], [7.4, 0.37, 19.77], [9.93, 2.18, 19.73], [5.67, 0.24, 19.98], [8.16, 5.06, 21.22], [7.48, 3.12, 21.29], [9.9, 4.94, 21.37], [5.36, 3.19, 21.59], [5.32, 0.52, 22.8], [9.93, 2.31, 22.87], [7.41, 0.5, 22.97], [8.21, 2.36, 23.12], [5.7, 2.73, 24.42], [9.66, 4.86, 24.49], [7.28, 3.19, 24.24], [7.63, 4.71, 24.74], [7.87, 7.36, 6.71], [7.32, 5.91, 7.2], [9.89, 7.43, 6.86], [5.7, 5.53, 7.1], [8.18, 10.25, 8.33], [7.45, 8.38, 8.44], [9.91, 10.15, 8.5], [5.35, 8.46, 8.68], [5.36, 5.84, 9.92], [9.88, 7.53, 10.1], [7.47, 5.71, 10.16], [8.15, 7.65, 10.29], [5.67, 8.15, 11.53], [9.95, 10.08, 11.7], [7.4, 8.26, 11.72], [7.84, 9.95, 11.91], [7.84, 7.32, 13.13], [7.4, 5.63, 13.33], [9.95, 7.45, 13.34], [5.67, 5.52, 13.52], [8.15, 10.26, 14.75], [7.46, 8.33, 14.93], [9.88, 10.15, 14.94], [5.36, 8.46, 15.14], [5.36, 5.83, 16.36], [9.88, 7.52, 16.55], [7.46, 5.7, 16.57], [8.15, 7.63, 16.74], [5.67, 8.15, 17.97], [9.95, 10.08, 18.15], [7.4, 8.26, 18.17], [7.84, 9.95, 18.36], [7.84, 7.32, 19.58], [7.39, 5.64, 19.77], [9.94, 7.46, 19.75], [5.67, 5.51, 20.0], [8.17, 10.3, 21.2], [7.5, 8.35, 21.32], [9.9, 10.18, 21.37], [5.37, 8.43, 21.6], [5.27, 5.79, 22.87], [0.02, 7.59, 22.95], [7.36, 5.79, 23.0], [8.22, 7.63, 23.19], [5.72, 8.1, 24.45], [9.74, 10.15, 24.56], [7.32, 8.52, 24.28], [7.7, 10.05, 24.75], [1.92, 2.1, 41.29], [0.27, 3.86, 40.37], [3.05, 0.35, 39.77], [8.68, 2.1, 39.28], [1.35, 2.1, 38.63], [4.04, 2.1, 38.15], [9.37, 3.86, 37.44], [2.6, 0.35, 36.83], [6.91, 3.86, 36.57], [0.76, 2.1, 36.04], [5.09, 2.11, 35.81], [8.23, 2.11, 35.19], [3.68, 3.86, 34.51], [6.32, 3.86, 33.95], [8.96, 3.86, 33.39], [4.42, 2.11, 32.72], [7.54, 2.11, 32.12], [1.98, 2.1, 31.83], [5.72, 3.86, 31.33], [0.15, 3.85, 31.11], [3.28, 0.36, 30.38], [8.63, 2.13, 29.83], [1.39, 2.09, 29.26], [3.9, 2.08, 28.37], [9.64, 3.8, 28.19], [2.6, 0.14, 26.89], [0.77, 2.01, 26.69], [1.92, 5.61, 41.29], [0.27, 7.37, 40.37], [3.05, 3.86, 39.77], [8.68, 5.61, 39.28], [1.35, 5.61, 38.63], [4.04, 5.61, 38.15], [9.37, 7.36, 37.44], [2.6, 3.86, 36.83], [6.91, 7.37, 36.57], [0.76, 5.61, 36.04], [5.09, 5.61, 35.81], [8.23, 5.61, 35.19], [3.68, 7.37, 34.51], [6.32, 7.36, 33.95], [8.96, 7.36, 33.39], [4.42, 5.61, 32.72], [7.54, 5.61, 32.12], [1.99, 5.6, 31.83], [5.72, 7.37, 31.33], [0.13, 7.35, 31.11], [3.28, 3.84, 30.36], [8.63, 5.56, 29.83], [1.39, 5.58, 29.25], [3.98, 5.61, 28.51], [9.57, 7.34, 28.32], [2.58, 3.98, 27.12], [0.67, 5.7, 26.69], [1.92, 9.12, 41.29], [0.27, 0.35, 40.37], [3.05, 7.36, 39.77], [8.68, 9.12, 39.28], [1.35, 9.12, 38.63], [4.04, 9.12, 38.15], [9.37, 0.35, 37.44], [2.6, 7.37, 36.83], [6.91, 0.35, 36.57], [0.76, 9.12, 36.04], [5.09, 9.12, 35.81], [8.23, 9.12, 35.19], [3.68, 0.36, 34.51], [6.32, 0.35, 33.95], [8.96, 0.35, 33.39], [4.42, 9.12, 32.72], [7.53, 9.12, 32.14], [1.98, 9.12, 31.86], [5.73, 0.36, 31.33], [0.14, 0.36, 31.11], [3.27, 7.37, 30.39], [8.61, 9.13, 29.86], [1.39, 9.13, 29.32], [3.97, 9.15, 28.5], [9.53, 0.4, 28.27], [2.49, 7.41, 27.31], [0.6, 9.11, 26.88]], "relaxed_positions_A": [[2.89, 2.1, 6.71], [2.35, 0.65, 7.2], [4.92, 2.17, 6.86], [0.72, 0.27, 7.1], [3.2, 4.99, 8.33], [2.48, 3.12, 8.44], [4.93, 4.89, 8.5], [0.38, 3.2, 8.68], [0.38, 0.57, 9.92], [4.91, 2.27, 10.1], [2.49, 0.45, 10.16], [3.18, 2.39, 10.29], [0.7, 2.89, 11.53], [4.97, 4.82, 11.7], [2.42, 3.0, 11.72], [2.87, 4.69, 11.91], [2.87, 2.06, 13.13], [2.42, 0.37, 13.33], [4.97, 2.19, 13.34], [0.69, 0.26, 13.52], [3.18, 5.0, 14.75], [2.48, 3.07, 14.93], [4.91, 4.89, 14.94], [0.38, 3.2, 15.14], [0.38, 0.57, 16.36], [4.91, 2.26, 16.55], [2.48, 0.44, 16.57], [3.18, 2.37, 16.74], [0.69, 2.89, 17.97], [4.97, 4.82, 18.15], [2.42, 3.0, 18.17], [2.87, 4.69, 18.36], [2.87, 2.06, 19.58], [2.43, 0.36, 19.78], [4.97, 2.17, 19.79], [0.7, 0.28, 19.95], [3.16, 5.01, 21.24], [2.46, 3.06, 21.34], [4.89, 4.87, 21.42], [0.35, 3.23, 21.46], [0.42, 0.62, 22.8], [4.93, 2.19, 23.0], [2.51, 0.33, 23.14], [3.2, 2.3, 23.16], [0.76, 3.16, 24.14], [5.2, 4.75, 24.77], [2.39, 3.15, 24.35], [3.14, 4.41, 25.17], [2.89, 7.36, 6.71], [2.35, 5.91, 7.2], [4.92, 7.43, 6.86], [0.72, 5.53, 7.1], [3.2, 10.25, 8.33], [2.48, 8.38, 8.44], [4.93, 10.15, 8.5], [0.38, 8.46, 8.68], [0.38, 5.84, 9.92], [4.91, 7.53, 10.1], [2.49, 5.71, 10.16], [3.18, 7.65, 10.29], [0.7, 8.15, 11.53], [4.97, 10.08, 11.7], [2.42, 8.26, 11.72], [2.87, 9.95, 11.91], [2.87, 7.32, 13.13], [2.42, 5.63, 13.33], [4.97, 7.45, 13.34], [0.69, 5.52, 13.52], [3.18, 10.26, 14.75], [2.48, 8.33, 14.93], [4.91, 10.15, 14.94], [0.38, 8.46, 15.14], [0.38, 5.83, 16.36], [4.91, 7.52, 16.55], [2.48, 5.7, 16.57], [3.18, 7.63, 16.74], [0.69, 8.15, 17.97], [4.97, 10.08, 18.15], [2.42, 8.26, 18.17], [2.87, 9.95, 18.36], [2.87, 7.32, 19.58], [2.42, 5.64, 19.78], [4.97, 7.44, 19.8], [0.69, 5.55, 19.95], [3.17, 10.24, 21.21], [2.47, 8.31, 21.41], [4.9, 10.11, 21.4], [0.35, 8.48, 21.5], [0.43, 5.88, 22.81], [4.91, 7.5, 23.05], [2.54, 5.75, 23.15], [3.22, 7.68, 23.27], [0.82, 8.42, 24.21], [5.19, 10.11, 24.74], [2.46, 8.33, 24.74], [3.07, 10.06, 25.1], [7.87, 2.1, 6.71], [7.32, 0.65, 7.2], [9.89, 2.17, 6.86], [5.7, 0.27, 7.1], [8.18, 4.99, 8.33], [7.45, 3.12, 8.44], [9.91, 4.89, 8.5], [5.35, 3.2, 8.68], [5.36, 0.57, 9.92], [9.88, 2.27, 10.1], [7.47, 0.45, 10.16], [8.15, 2.39, 10.29], [5.67, 2.89, 11.53], [9.95, 4.82, 11.7], [7.4, 3.0, 11.72], [7.84, 4.69, 11.91], [7.84, 2.06, 13.13], [7.4, 0.37, 13.33], [9.95, 2.19, 13.34], [5.67, 0.26, 13.52], [8.15, 5.0, 14.75], [7.46, 3.07, 14.93], [9.88, 4.89, 14.94], [5.36, 3.2, 15.14], [5.36, 0.57, 16.36], [9.88, 2.26, 16.55], [7.46, 0.44, 16.57], [8.15, 2.37, 16.74], [5.67, 2.89, 17.97], [9.95, 4.82, 18.15], [7.4, 3.0, 18.17], [7.84, 4.69, 18.36], [7.84, 2.06, 19.58], [7.39, 0.37, 19.77], [9.93, 2.18, 19.74], [5.67, 0.24, 19.98], [8.16, 5.06, 21.22], [7.48, 3.11, 21.31], [9.9, 4.94, 21.39], [5.36, 3.18, 21.6], [5.34, 0.51, 22.81], [9.93, 2.3, 22.89], [7.42, 0.5, 22.99], [8.2, 2.36, 23.13], [5.7, 2.74, 24.42], [9.69, 4.87, 24.55], [7.28, 3.19, 24.26], [7.65, 4.72, 24.75], [7.87, 7.36, 6.71], [7.32, 5.91, 7.2], [9.89, 7.43, 6.86], [5.7, 5.53, 7.1], [8.18, 10.25, 8.33], [7.45, 8.38, 8.44], [9.91, 10.15, 8.5], [5.35, 8.46, 8.68], [5.36, 5.84, 9.92], [9.88, 7.53, 10.1], [7.47, 5.71, 10.16], [8.15, 7.65, 10.29], [5.67, 8.15, 11.53], [9.95, 10.08, 11.7], [7.4, 8.26, 11.72], [7.84, 9.95, 11.91], [7.84, 7.32, 13.13], [7.4, 5.63, 13.33], [9.95, 7.45, 13.34], [5.67, 5.52, 13.52], [8.15, 10.26, 14.75], [7.46, 8.33, 14.93], [9.88, 10.15, 14.94], [5.36, 8.46, 15.14], [5.36, 5.83, 16.36], [9.88, 7.52, 16.55], [7.46, 5.7, 16.57], [8.15, 7.63, 16.74], [5.67, 8.15, 17.97], [9.95, 10.08, 18.15], [7.4, 8.26, 18.17], [7.84, 9.95, 18.36], [7.84, 7.32, 19.58], [7.39, 5.64, 19.78], [9.94, 7.46, 19.76], [5.66, 5.5, 20.0], [8.16, 10.29, 21.2], [7.5, 8.35, 21.34], [9.9, 10.18, 21.38], [5.38, 8.42, 21.61], [5.29, 5.79, 22.87], [0.03, 7.59, 22.97], [7.38, 5.78, 23.02], [8.22, 7.62, 23.19], [5.72, 8.1, 24.45], [9.76, 10.14, 24.59], [7.32, 8.52, 24.29], [7.72, 10.04, 24.76], [1.92, 2.12, 41.38], [0.27, 3.88, 40.46], [3.05, 0.37, 39.85], [8.68, 2.12, 39.37], [1.35, 2.12, 38.72], [4.04, 2.12, 38.23], [9.37, 3.88, 37.53], [2.6, 0.37, 36.91], [6.91, 3.88, 36.65], [0.76, 2.12, 36.13], [5.09, 2.13, 35.89], [8.23, 2.13, 35.28], [3.68, 3.88, 34.6], [6.32, 3.88, 34.04], [8.96, 3.88, 33.48], [4.42, 2.13, 32.8], [7.54, 2.12, 32.21], [2.0, 2.14, 31.88], [5.73, 3.88, 31.41], [0.16, 3.88, 31.21], [3.29, 0.39, 30.41], [8.67, 2.16, 29.92], [1.43, 2.13, 29.28], [3.92, 2.1, 28.39], [9.67, 3.85, 28.26], [2.61, 0.17, 26.87], [0.81, 2.06, 26.75], [1.92, 5.63, 41.38], [0.27, 7.39, 40.46], [3.05, 3.88, 39.85], [8.68, 5.63, 39.37], [1.35, 5.63, 38.72], [4.04, 5.63, 38.23], [9.37, 7.38, 37.53], [2.6, 3.88, 36.91], [6.91, 7.39, 36.65], [0.76, 5.63, 36.13], [5.09, 5.63, 35.89], [8.23, 5.63, 35.28], [3.68, 7.39, 34.6], [6.32, 7.38, 34.04], [8.96, 7.38, 33.48], [4.42, 5.63, 32.8], [7.53, 5.63, 32.21], [1.99, 5.62, 31.9], [5.74, 7.39, 31.42], [0.14, 7.37, 31.2], [3.3, 3.88, 30.42], [8.66, 5.59, 29.92], [1.4, 5.61, 29.31], [3.97, 5.64, 28.54], [9.58, 7.36, 28.39], [2.62, 3.98, 27.08], [0.7, 5.72, 26.76], [1.92, 9.14, 41.38], [0.27, 0.37, 40.46], [3.05, 7.38, 39.85], [8.68, 9.14, 39.37], [1.35, 9.14, 38.72], [4.04, 9.14, 38.23], [9.37, 0.37, 37.53], [2.6, 7.39, 36.91], [6.91, 0.37, 36.65], [0.76, 9.14, 36.13], [5.09, 9.14, 35.89], [8.23, 9.14, 35.28], [3.68, 0.38, 34.6], [6.32, 0.37, 34.04], [8.96, 0.37, 33.48], [4.42, 9.14, 32.8], [7.53, 9.14, 32.22], [1.98, 9.15, 31.92], [5.74, 0.38, 31.41], [0.14, 0.39, 31.2], [3.28, 7.39, 30.49], [8.65, 9.15, 29.94], [1.4, 9.17, 29.36], [3.95, 9.17, 28.56], [9.59, 0.42, 28.34], [2.54, 7.44, 27.28], [0.61, 9.12, 26.92]], "largest_force_eV_per_A": 0.056}, "run_times": ["structure search with the learned potential PET-MAD and D3 (273 atoms): 809 s on 16 vCPUs (AMD EPYC).", "r²SCAN+rVV10 potentials and edges of a bulk crystal in our DFT code (16 atoms): 6 s on 16 vCPUs (AMD EPYC).", "HSE06 band edges of a bulk crystal in our DFT code (16 atoms): 16 s on 16 vCPUs (AMD EPYC).", "r²SCAN+rVV10 relaxation of a slab in our DFT code, 5 runs (81 to 273 atoms): 78 to 1,381 s each on 16 vCPUs (AMD EPYC, Intel Xeon).", "r²SCAN+rVV10 single point of a slab in our DFT code, 2 runs (273 atoms): 412 to 509 s each on 60 vCPUs (Intel Xeon).", "r²SCAN+rVV10 single point of a slab in our DFT code, 3 runs (81 to 192 atoms): 184 to 290 s each on 16 vCPUs (AMD EPYC, Intel Xeon)."]}